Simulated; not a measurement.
{"formula": "Ra3As2S8", "space_group": "P-3m1", "property": "effective masses", "method": {"name": "r²SCAN+rVV10 without spin–orbit coupling or phonons, as the bare bands' conductivity masses, averaged over each edge's carriers at 300 K", "program": "The DFT code and BoltzTraP2 26.3.1", "known_error": "In our tests against HSE06 with spin–orbit coupling, r²SCAN's mean masses were 8% off for the electrons of 12 semiconductors and 13% off for the holes of nine, which were mostly too light."}, "notes": ["A carrier's mass is the harmonic mean over directions.", "The distance to the next band is the least at one k-point, among the states within 0.1 eV of the edge.", "Values are capped at 50 mₑ. A heavier mass is only rough, and the interpolation's noise can make it far too light.", "The remaining notes are on the crystal's structure and ground state.", "Nearly all the compounds of Ra from which the hull is built are copies of like elements' compounds, so a missing competing phase is likelier than usual.", "The gap in r²SCAN+rVV10 is typically 20 to 30% too narrow, by our tests."], "structure": {"cell": {"a": 6.813, "c": 8.985}, "sites": [["Ra", "1a", 0, 0, 0], ["Ra", "2d", "1/3", "2/3", 0.3715], ["As", "2d", "1/3", "2/3", 0.785], ["S", "2d", "1/3", "2/3", 0.0228], ["S", "6i", 0.1647, 0.8353, 0.69]], "relaxed_in": "r²SCAN+rVV10", "starting_structure": "a guess, made by putting other elements into another crystal's structure, with its cell estimated from like compounds, by learned potentials and a fit to DFT's volumes"}, "values": {"electron_mass_mₑ": 0.42, "electron_masses_by_direction_mₑ": {"in the ab plane": 0.35, "along c": 0.68}, "electron_density_of_states_mass_mₑ": 0.42, "effective_density_of_conduction_states_at_300_K_per_cm3": 6.9e+18, "conduction_bottom_at": "A", "distance_to_the_next_conduction_band_eV": 0.55, "hole_mass_mₑ": 0.92, "hole_masses_by_direction_mₑ": {"in the ab plane": 0.61, "along c": "over 50"}, "hole_density_of_states_mass_mₑ": 1.8, "effective_density_of_valence_states_at_300_K_per_cm3": 5.9e+19, "valence_top_at": "Γ", "distance_to_the_next_valence_band_eV": 0.14}, "ground_state": {"method": "r²SCAN+rVV10", "program": "dft", "energy_above_hull_meV_per_atom": 0, "magnetic_order": "none"}, "notes_on_the_results": {"notes": ["The valence band comes within 0.02 eV of its top at A too.", "Holes, whose edge lies at Γ: 0.61 mₑ in the ab plane and 130 along c, with a harmonic mean of 0.92. Their band comes within 0.02 eV of that edge at A, where the gap counts as direct. Their density-of-states mass, with all bands and valleys, is 1.77 mₑ. At the edge's own wavevector, the next band lies 0.21 eV lower. Among the states within 0.1 eV of the edge, that vertical distance falls to about 0.14 eV."]}, "run_times": {"this_property": ["r²SCAN+rVV10 single point with band energies (13 atoms, 36 k-points, bands at 24 k-points): 62 s on 4 vCPUs (Intel Xeon).", "r²SCAN+rVV10 single point with band energies, 5 runs (13 atoms, 36 k-points): from 11 s (bands at 33 k-points) to 60 s (bands at 320 k-points) on 16 vCPUs (Intel Xeon), summing to 3.5 min.", "BoltzTraP2, band interpolation and Boltzmann transport (13 atoms, 9 bands, 372 irreducible k-points): 16 s on 4 vCPUs (AMD EPYC).", "Together these used 61 vCPU-minutes."]}}